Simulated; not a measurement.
{"series": "Selective deposition: Hf(MeCp)₂Me(OMe) [methoxo(methyl)bis(methylcyclopentadienyl)hafnium] on a layer of AcOH [acetic acid] on each surface", "what_changes": "the surface", "about": "These values are gathered from the members' own records, and the series may have further members that aren't given here. A pair of members is compared in the methods that have both. The methods disagree on it if two put it in opposite orders, each by more than any stated margin, and it's otherwise too close to tell if one is within that margin. Signs are counted likewise. A percentage is null where the mean size is within the margin. Agreement between methods doesn't show that they're right.", "quantities": [{"quantity": "the whole precursor's adsorption energy on the full layer, in eV", "methods_and_checks": ["Plane-wave PAW DFT on slabs in the DFT code. Learned potentials proposed the structures, r²SCAN+rVV10 converged them, and any other method is a single point on those. Energies have no zero-point terms. Each member has the fastest of its searched reactions, by transition-state theory at 250 °C and 10 Pa, so the sort can change along the series. A product can fall back until its by-product leaves, or until a further step uses it up, which is assumed to take a second. An H atom that splits off an arriving molecule on a metal is assumed not to return. The layer is one packing in a small periodic cell, on an ideal slab, and a missing molecule repeats in every cell. A real layer has a range of gaps, and boundaries and dirt, and can spread aside to make room. A co-reactant can also change it, as by hydrolysing a silane's remaining ligands. So these numbers don't say whether a real film grows. No barrier in a layer has been checked against a measurement. Forty cases on layers were searched again, from another seed and with twice the effort. In r²SCAN+rVV10, 76 bound states moved by 0.06 eV on average (5% of the binding), and three were lower by 0.2 to 0.9 eV. 126 reactions' tops moved by 0.15 eV (13% of their mean distance from the gas's level): 12 were lower by 0.2 to 1.3 eV, and 14 higher by 0.2 to 1.0. So the fastest rate at 250 °C moved over a hundredfold on 17 of 75 faces. Both searches share their potentials and their rules for sites, and can miss the same path. These are calculated steps on ideal slabs, and no forecast of whether or where a film grows, even where the methods agree. A rule that we built on such steps called 22 of 50 published cases of selective deposition rightly (44%), where always saying “no selectivity” gets 25."], "members": [{"member": "amorphous HfO₂ with 6.7 OH per nm²", "r²SCAN+rVV10": -0.88, "rev-vdW-DF2": -0.78, "optB88-vdW": -1.15, "HSE06-D3(BJ)": -0.93, "ωB97M-V": -1.02}, {"member": "amorphous Si₃N₄ with 4.3 NH₂ and 4.3 NH per nm²", "r²SCAN+rVV10": -0.86, "rev-vdW-DF2": -0.74, "optB88-vdW": -1.11, "HSE06-D3(BJ)": -0.87, "ωB97M-V": -0.99}, {"member": "bare Cu(111)", "r²SCAN+rVV10": -0.6, "rev-vdW-DF2": -0.52, "optB88-vdW": -0.8}, {"member": "bare Ru(0001)", "r²SCAN+rVV10": -0.61, "rev-vdW-DF2": -0.49, "optB88-vdW": -0.8}]}, {"quantity": "the energy of the fastest reaction's top on the full layer, from the reactants, in eV"}, {"quantity": "the whole precursor's adsorption energy on the layer with one molecule missing, in eV", "methods_and_checks": ["Plane-wave PAW DFT on slabs in the DFT code. Learned potentials proposed the structures, r²SCAN+rVV10 converged them, and any other method is a single point on those. Energies have no zero-point terms. Each member has the fastest of its searched reactions, by transition-state theory at 250 °C and 10 Pa, so the sort can change along the series. A product can fall back until its by-product leaves, or until a further step uses it up, which is assumed to take a second. An H atom that splits off an arriving molecule on a metal is assumed not to return. The layer is one packing in a small periodic cell, on an ideal slab, and a missing molecule repeats in every cell. A real layer has a range of gaps, and boundaries and dirt, and can spread aside to make room. A co-reactant can also change it, as by hydrolysing a silane's remaining ligands. So these numbers don't say whether a real film grows. No barrier in a layer has been checked against a measurement. Forty cases on layers were searched again, from another seed and with twice the effort. In r²SCAN+rVV10, 76 bound states moved by 0.06 eV on average (5% of the binding), and three were lower by 0.2 to 0.9 eV. 126 reactions' tops moved by 0.15 eV (13% of their mean distance from the gas's level): 12 were lower by 0.2 to 1.3 eV, and 14 higher by 0.2 to 1.0. So the fastest rate at 250 °C moved over a hundredfold on 17 of 75 faces. Both searches share their potentials and their rules for sites, and can miss the same path. These are calculated steps on ideal slabs, and no forecast of whether or where a film grows, even where the methods agree. A rule that we built on such steps called 22 of 50 published cases of selective deposition rightly (44%), where always saying “no selectivity” gets 25."], "members": [{"member": "amorphous HfO₂ with 6.7 OH per nm²", "r²SCAN+rVV10": -0.75, "rev-vdW-DF2": -0.69, "optB88-vdW": -1.04, "HSE06-D3(BJ)": -0.84, "ωB97M-V": -0.88}, {"member": "amorphous Si₃N₄ with 4.3 NH₂ and 4.3 NH per nm²", "r²SCAN+rVV10": -1.07, "rev-vdW-DF2": -0.95, "optB88-vdW": -1.34, "HSE06-D3(BJ)": -1.11, "ωB97M-V": -1.22}, {"member": "bare Cu(111)", "r²SCAN+rVV10": -0.77, "rev-vdW-DF2": -0.58, "optB88-vdW": -0.89}, {"member": "bare Ru(0001)", "r²SCAN+rVV10": -0.62, "rev-vdW-DF2": -0.51, "optB88-vdW": -0.82}]}, {"quantity": "the energy of the fastest reaction's top on the layer with one molecule missing, from the reactants, in eV"}]}